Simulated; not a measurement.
{"material": "amorphous La₅₄Si₄₆ oxynitride with 8% N", "family": "silicate, aluminate and oxynitride glasses", "design": {"Al": 0, "Mg": 0, "Sr": 0, "La": 54, "Y": 0, "Sc": 0, "Ta": 0, "Ti": 0, "nitrogen": 8}, "nominal_atomic_percent": {"La": 20.27, "Si": 17.27, "O": 57.46, "N": 5.0}, "method": "One small cell of this glass, which a learned potential quenched from the melt. r²SCAN in the DFT code relaxed the atoms without spin, in a cell whose volume the potential had set, and HSE06 was run on the result. A gap lies between a cell's highest filled and lowest empty levels at Γ, so tail and defect states count. The formation energy is from the elements' crystals and O₂ and N₂ molecules, with no correction. The quench is many orders of magnitude faster than any real melt's, and the glass has no hydrogen or pores, so a deposited film may be denser or lighter. This composition may crystallise, unmix or lose nitrogen when it is really melted.", "check_against_measurements": "None of these values has been checked against measurements.", "atoms_in_the_cell": {"La": 16, "N": 4, "O": 46, "Si": 14}, "shows_crystalline_order": false, "formation_energy_ev_per_atom": -3.228, "r2scan_gap_ev": 3.979, "hse06_gap_ev": 5.096, "relaxation": {"converged": true, "steps": 7, "energy_change_ev": -0.145, "largest_force_left_ev_per_angstrom": 0.033}, "structure_from_the_learned_potential": {"cubic_cell_side_angstrom": 10.575, "positions_angstrom": {"La": [[5.499, 9.1, 3.475], [0.926, 9.803, 0.454], [6.716, 2.806, 5.654], [6.275, 5.849, 10.397], [4.901, 5.26, 3.592], [0.276, 7.125, 2.783], [3.568, 6.563, 7.972], [3.419, 1.601, 4.447], [9.047, 0.403, 3.191], [6.378, 1.172, 9.396], [2.974, 10.515, 8.075], [2.922, 3.3, 10.5], [0.078, 5.779, 9.153], [7.474, 6.655, 6.67], [0.343, 3.709, 5.856], [9.074, 3.836, 1.622]], "N": [[9.854, 7.766, 6.968], [7.419, 0.49, 7.248], [4.358, 7.504, 10.363], [9.271, 2.042, 8.631]], "O": [[5.745, 6.088, 8.136], [5.265, 2.674, 3.354], [9.111, 9.347, 9.185], [10.168, 10.515, 7.07], [1.08, 9.003, 8.653], [6.669, 5.044, 5.105], [9.951, 1.347, 0.67], [1.293, 5.955, 6.982], [4.196, 2.012, 8.517], [8.32, 4.265, 10.006], [3.927, 5.284, 1.25], [7.488, 1.873, 1.999], [10.488, 2.752, 3.475], [0.059, 9.512, 2.539], [3.961, 7.285, 4.509], [7.996, 8.717, 3.118], [2.332, 2.036, 6.614], [5.309, 9.718, 1.318], [2.184, 3.828, 4.237], [9.177, 2.05, 5.879], [6.921, 3.217, 8.037], [1.349, 7.849, 5.009], [2.242, 7.5, 1.611], [2.264, 5.929, 9.988], [6.615, 4.292, 1.825], [0.364, 3.584, 10.122], [2.251, 2.412, 2.063], [10.237, 5.909, 4.957], [7.003, 0.338, 4.559], [10.174, 7.6, 0.199], [3.148, 9.766, 4.257], [7.584, 8.081, 0.608], [6.441, 8.725, 5.913], [1.342, 1.271, 9.497], [6.145, 7.0, 2.461], [9.213, 4.563, 7.5], [8.264, 6.819, 9.108], [4.971, 0.476, 6.059], [2.982, 4.203, 8.131], [8.688, 6.228, 2.146], [5.212, 9.819, 9.178], [4.473, 3.304, 6.033], [0.777, 4.758, 2.073], [3.093, 9.963, 10.474], [3.155, 8.564, 6.698], [5.208, 2.437, 0.59]], "Si": [[6.473, 10.349, 6.053], [10.221, 9.106, 7.904], [10.516, 2.014, 9.862], [8.993, 1.072, 7.192], [0.375, 6.923, 6.024], [2.921, 8.394, 5.104], [3.548, 2.943, 7.316], [6.096, 2.735, 1.925], [1.31, 3.454, 2.892], [3.162, 6.62, 0.62], [8.762, 8.002, 10.063], [4.541, 9.192, 10.561], [8.415, 3.569, 8.533], [7.669, 7.475, 2.171]]}}, "structure_relaxed_by_dft": {"cubic_cell_side_angstrom": 10.575, "positions_angstrom": {"La": [[5.485, 9.137, 3.459], [0.95, 9.823, 0.465], [6.692, 2.756, 5.632], [6.295, 5.89, 10.418], [4.925, 5.267, 3.605], [0.296, 7.13, 2.777], [3.588, 6.555, 7.97], [3.379, 1.6, 4.413], [9.078, 0.391, 3.224], [6.386, 1.176, 9.405], [2.958, 10.505, 8.04], [2.913, 3.294, 10.511], [0.088, 5.8, 9.143], [7.475, 6.651, 6.681], [0.348, 3.714, 5.89], [9.055, 3.823, 1.62]], "N": [[9.835, 7.773, 6.967], [7.43, 0.468, 7.246], [4.351, 7.532, 10.325], [9.271, 2.045, 8.619]], "O": [[5.758, 6.026, 8.176], [5.239, 2.657, 3.352], [9.141, 9.33, 9.2], [10.2, 10.521, 7.097], [1.106, 8.968, 8.64], [6.685, 5.04, 5.095], [9.934, 1.358, 0.665], [1.27, 5.965, 6.985], [4.212, 2.013, 8.487], [8.219, 4.192, 10.011], [3.949, 5.305, 1.227], [7.482, 1.903, 2.031], [10.474, 2.729, 3.476], [0.07, 9.531, 2.555], [3.955, 7.296, 4.47], [8.043, 8.663, 3.199], [2.332, 2.004, 6.599], [5.323, 9.756, 1.266], [2.136, 3.833, 4.262], [9.18, 2.04, 5.877], [6.925, 3.192, 7.968], [1.344, 7.829, 4.998], [2.264, 7.522, 1.599], [2.267, 5.915, 9.994], [6.592, 4.308, 1.875], [0.335, 3.593, 10.141], [2.236, 2.44, 2.088], [10.205, 5.908, 4.971], [7.069, 0.277, 4.557], [10.216, 7.604, 0.221], [3.114, 9.769, 4.265], [7.628, 8.149, 0.648], [6.419, 8.691, 5.936], [1.328, 1.29, 9.49], [6.149, 7.031, 2.453], [9.203, 4.581, 7.539], [8.287, 6.807, 9.169], [5.012, 0.482, 5.989], [2.912, 4.169, 8.119], [8.688, 6.219, 2.102], [5.214, 9.824, 9.12], [4.434, 3.342, 6.015], [0.748, 4.764, 2.101], [3.113, 10.017, 10.439], [3.182, 8.539, 6.682], [5.207, 2.456, 0.603]], "Si": [[6.499, 10.312, 6.046], [10.241, 9.096, 7.91], [10.502, 2.023, 9.861], [8.998, 1.062, 7.189], [0.356, 6.926, 6.022], [2.915, 8.386, 5.095], [3.534, 2.936, 7.298], [6.085, 2.75, 1.938], [1.281, 3.465, 2.913], [3.174, 6.636, 0.606], [8.8, 8.007, 10.104], [4.547, 9.224, 10.517], [8.391, 3.556, 8.523], [7.689, 7.479, 2.196]]}}, "run_times": ["a learned potential's quench at 7 K/ps in LAMMPS, 4 melts to a run, 4 runs (397 to 402 atoms): 3,404 to 3,783 s each on 4 vCPUs (AMD EPYC).", "a learned potential's quench of 6 small cells in LAMMPS (80 atoms): 194 s on 4 vCPUs (AMD EPYC).", "r²SCAN relaxation, 6 runs (77 to 80 atoms): 27 to 85 s each on 16 vCPUs (AMD EPYC, Intel Xeon).", "r²SCAN single point, 6 runs (77 to 80 atoms): 5 to 13 s each on 16 vCPUs (AMD EPYC, Intel Xeon).", "HSE06 single point, 6 runs (77 to 80 atoms): 13 to 40 s each on 16 vCPUs (AMD EPYC, Intel Xeon)."]}